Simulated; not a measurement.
{"series": "Wet etching of Si(OSiH₃)F₂–OSiH₃ by HF₂⁻", "what_changes": "the number of explicit waters", "about": "These values are gathered from the members' own records, and the series may have further members that aren't given here. A pair of members is compared in the methods that have both. The methods disagree on it if two put it in opposite orders, each by more than any stated margin, and it's otherwise too close to tell if one is within that margin. Signs are counted likewise. A percentage is null where the mean size is within the margin. Agreement between methods doesn't show that they're right.", "quantities": [{"quantity": "the free-energy barrier at 25 °C, in kJ/mol, as the largest rise from the separate reactants, their complex or an intermediate", "methods_and_checks": ["Each cluster is a free molecule, whose name gives the bond that breaks after a dash, or as atoms 1 and 2 of its SMILES, and one step's rate isn't a film's etch rate. The functionals' values are def2-TZVPD single points by PySCF 2.15.1, in SMD water unless another continuum is named, on B3LYP-D4's structures, which a learned potential proposed, and with B3LYP-D4's vibrations. Any CCSD(T) is Psi4 1.11's DLPNO, with MP2's correction to the basis limit and ωB97M-V's solvation. The separate reactants are the cluster alone, and the etchant with its waters, each at 1 mol/L but for water, which is pure. Every method's barrier is along the path whose top is the lowest found by ωB97M-V, though it may start from a minimum beside that path, and every method's highest free energy is on that same path, which needn't be the lowest by the other methods. These calculations missed their check against measurements. ωB97M-V's barriers are 13 kJ/mol (17%) off on average for molecules in water, and order 49 of 53 clearly different pairs rightly, but its differences are about as far off as the measured ones are large. Against films' etch rates it's 27 kJ/mol (30%) off for Si, Ge and their compounds, and 44 (54%) too low for metals' oxides. It orders only 24 of 35 clear pairs of films rightly, and wrongly makes nitride faster than silica in dilute HF, and Ge slower than Si in H₂O₂.", {"for": ["no further water molecules", "1 further water molecule"], "about": "The continuum alone hydrates a small ion too weakly, so with few waters the separate reactants lie too high, by tens of kJ/mol where there are none, and the levels above them are too low. The barrier can still be much higher, with so little water to carry a proton or hydrate the group that leaves."}], "members": [{"member": "no further water molecules", "note": "Associative.", "ωB97M-V": 67.9, "r²SCAN-D4": 62.1, "LC-ωPBE-D3(BJ)": 66.8, "ωB97M-V in C-PCM": 69.5}, {"member": "1 further water molecule", "note": "Associative.", "ωB97M-V": 36.4, "PBE0-D3(BJ)": 49.1, "r²SCAN-D4": 31.7, "LC-ωPBE-D3(BJ)": 46.5, "CCSD(T)": 48.6, "ωB97M-V in C-PCM": 38.3}, {"member": "2 further water molecules", "note": "Associative.", "ωB97M-V": 35.0, "PBE0-D3(BJ)": 49.0, "r²SCAN-D4": 27.7, "LC-ωPBE-D3(BJ)": 47.6, "CCSD(T)": 52.7, "ωB97M-V in C-PCM": 41.8}, {"member": "3 further water molecules", "note": "Associative.", "ωB97M-V": 32.8, "PBE0-D3(BJ)": 45.9, "r²SCAN-D4": 29.6, "LC-ωPBE-D3(BJ)": 43.6, "CCSD(T)": 50.8, "ωB97M-V in C-PCM": 39.6}, {"member": "4 further water molecules", "note": "Associative. Its record lists a doubt.", "ωB97M-V": 34.6, "PBE0-D3(BJ)": 39.0, "r²SCAN-D4": 25.6, "LC-ωPBE-D3(BJ)": 41.1, "ωB97M-V in C-PCM": 37.2}, {"member": "6 further water molecules", "note": "Associative.", "ωB97M-V": 30.8, "PBE0-D3(BJ)": 41.9, "r²SCAN-D4": 29.4, "LC-ωPBE-D3(BJ)": 37.2, "ωB97M-V in C-PCM": 39.6}]}, {"quantity": "the path's highest free energy above the separate reactants at 25 °C, in kJ/mol", "methods_and_checks": ["Each cluster is a free molecule, whose name gives the bond that breaks after a dash, or as atoms 1 and 2 of its SMILES, and one step's rate isn't a film's etch rate. The functionals' values are def2-TZVPD single points by PySCF 2.15.1, in SMD water unless another continuum is named, on B3LYP-D4's structures, which a learned potential proposed, and with B3LYP-D4's vibrations. Any CCSD(T) is Psi4 1.11's DLPNO, with MP2's correction to the basis limit and ωB97M-V's solvation. The separate reactants are the cluster alone, and the etchant with its waters, each at 1 mol/L but for water, which is pure. Every method's barrier is along the path whose top is the lowest found by ωB97M-V, though it may start from a minimum beside that path, and every method's highest free energy is on that same path, which needn't be the lowest by the other methods. These calculations missed their check against measurements. ωB97M-V's barriers are 13 kJ/mol (17%) off on average for molecules in water, and order 49 of 53 clearly different pairs rightly, but its differences are about as far off as the measured ones are large. Against films' etch rates it's 27 kJ/mol (30%) off for Si, Ge and their compounds, and 44 (54%) too low for metals' oxides. It orders only 24 of 35 clear pairs of films rightly, and wrongly makes nitride faster than silica in dilute HF, and Ge slower than Si in H₂O₂.", {"for": ["no further water molecules", "1 further water molecule"], "about": "The continuum alone hydrates a small ion too weakly, so with few waters the separate reactants lie too high, by tens of kJ/mol where there are none, and the levels above them are too low. The barrier can still be much higher, with so little water to carry a proton or hydrate the group that leaves."}], "members": [{"member": "no further water molecules", "ωB97M-V": 54.1, "r²SCAN-D4": 48.8, "LC-ωPBE-D3(BJ)": 65.2, "ωB97M-V in C-PCM": 59.5}, {"member": "1 further water molecule", "ωB97M-V": 35.4, "PBE0-D3(BJ)": 49.1, "r²SCAN-D4": 29.1, "LC-ωPBE-D3(BJ)": 46.5, "CCSD(T)": 48.6, "ωB97M-V in C-PCM": 38.1}, {"member": "2 further water molecules", "ωB97M-V": 35.0, "PBE0-D3(BJ)": 49.0, "r²SCAN-D4": 27.7, "LC-ωPBE-D3(BJ)": 47.6, "CCSD(T)": 52.7, "ωB97M-V in C-PCM": 41.8}, {"member": "3 further water molecules", "ωB97M-V": 32.8, "PBE0-D3(BJ)": 45.9, "r²SCAN-D4": 29.6, "LC-ωPBE-D3(BJ)": 43.6, "CCSD(T)": 50.8, "ωB97M-V in C-PCM": 39.6}, {"member": "4 further water molecules", "ωB97M-V": 34.6, "PBE0-D3(BJ)": 39.0, "r²SCAN-D4": 25.6, "LC-ωPBE-D3(BJ)": 41.1, "ωB97M-V in C-PCM": 37.2}, {"member": "6 further water molecules", "ωB97M-V": 30.8, "PBE0-D3(BJ)": 41.9, "r²SCAN-D4": 29.4, "LC-ωPBE-D3(BJ)": 37.2, "ωB97M-V in C-PCM": 39.6}]}]}